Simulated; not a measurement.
{"formula": "PtP2Br8", "space_group": "C2/m", "property": "effective masses", "method": {"name": "r²SCAN+rVV10 without spin–orbit coupling or phonons, as the bare bands' conductivity masses, averaged over each edge's carriers at 300 K", "program": "The DFT code and BoltzTraP2 26.3.1"}, "notes": ["A carrier's mass is the harmonic mean over directions.", "The distance to the next band is the least at one k-point, among the states within 0.1 eV of the edge.", "Spin–orbit coupling on its heavy atoms can change the masses markedly.", "Coordinates of k are in the reciprocal axes of the conventional cell."], "caution": "Some of these results are doubtful; see the notes after them.", "structure": {"cell": {"a": 15.095, "b": 7.431, "c": 9.615, "beta": 138.6}, "sites": [["Pt", "2a", 0, 0, 0], ["P", "4i", 0.2284, 0, 0.2655], ["Br", "4i", 0.0068, 0, 0.7541], ["Br", "4i", 0.3426, 0, 0.5948], ["Br", "8j", 0.19, 0.2688, 0.7506]], "relaxed_in": "r²SCAN+rVV10", "starting_structure": "a guess, made by putting other elements into another crystal's structure, and relaxing or resizing it with learned potentials"}, "values": {"electron_mass_mₑ": 0.72, "electron_masses_by_direction_mₑ": {"at 8° from a": 0.46, "along b": 0.88, "at 8° from the normal to the ab plane": 1.2}, "electron_density_of_states_mass_mₑ": 0.73, "effective_density_of_conduction_states_at_300_K_per_cm3": 1.6e+19, "conduction_bottom_at": "Γ", "distance_to_the_next_conduction_band_eV": 1.13, "hole_mass_mₑ": 6.4, "hole_masses_by_direction_mₑ": {"at 15° from a": 3.2, "at 15° from the normal to the ab plane": 8.5, "along b": 25}, "hole_density_of_states_mass_mₑ": 7.8, "effective_density_of_valence_states_at_300_K_per_cm3": 5.5e+20, "valence_top_at": "zone-boundary point k = (1, 0, −0.5)", "distance_to_the_next_valence_band_eV": 0.22}, "ground_state": {"method": "r²SCAN+rVV10", "program": "dft", "energy_above_hull_meV_per_atom": 0, "magnetic_order": "none"}, "notes_on_the_results": {"notes": ["The remaining notes are on the crystal's structure and ground state.", "The crystal's relaxation moved far from the starting structure.", "In our tests on crystals of molecules, so narrow a gap in r²SCAN+rVV10 was typically 25 to 40% narrower than HSE06's."], "on_the_method": {"known_error": "We have no test on crystals of molecules or on bands as narrow as its holes', whose masses depend strongly on the functional, and whose real carriers often hop as small polarons."}}, "run_times": {"this_property": ["r²SCAN+rVV10 single point with band energies, 5 runs (11 atoms, 3×3×3 k-mesh): from 12 s (bands at 48 k-points) to 19 s (bands at 320 k-points) on 16 vCPUs (Intel Xeon), summing to 71 s.", "r²SCAN+rVV10 single point with band energies (11 atoms, 3×3×3 k-mesh, bands at 1 k-point): 8 s on 4 vCPUs (Intel Xeon).", "BoltzTraP2, band interpolation and Boltzmann transport (11 atoms, 3 bands, 525 irreducible k-points): 5 s on 4 vCPUs (Intel Xeon).", "Together these used 20 vCPU-minutes."]}}